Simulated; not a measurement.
{"series": "Reactions with SiHCl3 in the gas: silylation, by its H–SiCl3, at a precursor's dmap", "what_changes": "the precursor, which may be a fragment of one or the product of its earlier exchanges, and may never have been made", "about": "These values are gathered from the members' own records, and the series may have further members that aren't given here. A pair of members is compared in the methods that have both. The methods disagree on it if two put it in opposite orders, each by more than any stated margin, and it's otherwise too close to tell if one is within that margin. Signs are counted likewise. A percentage is null where the mean size is within the margin. Agreement between methods doesn't show that they're right.", "quantities": [{"quantity": "the reaction's enthalpy at 298 K, in kJ/mol", "methods_and_checks": ["Single points in def2-TZVPD in PySCF, on ωB97X-D3(BJ) structures (or in a few cases ωB97X-V's) that the learned potential OrbMol-v2 proposed, with harmonic thermal terms. Each is one reaction of free molecules in the gas, which was listed by rule, and the pair may react faster in another way. Against measurements on small molecules, ωB97M-V missed three of our five marks. Its reaction enthalpies are off by 7 kJ/mol on average (8%) in 27 cases with no transition metal, which passed, and by 20 (24%) in 14 with one, which missed. Its 16 rates of abstraction are off threefold on average, which passed. Its 12 other rates are off twentyfold, and their changes between like cases by 106%, which missed. The worst are its only two of transition metals: Ti(NMe2)4 with NH3 is ten million times too slow, for no known reason, and Fe(CO)4 with H2, which changes spin, 20,000 times too fast. Its 20 activation energies are off by 7 kJ/mol (42%), which missed. In that order CCSD(T), which lacks that Ti case, is off by 6%, 16%, elevenfold, eightfold and 21%. Four more cases have no calculated rate. Nearly all the rates are of silanes and germanes, and none is of Mo, W, Ru, Rh or Ir, nor of an exchange between centres, a silylation, an addition to an oxo or a transfer of O."], "members": [{"member": "Cu(dmap)2 + SiHCl3 → Cu(SiCl3)(dmap) + Hdmap (dmap is 1-dimethylamino-2-propoxide, C5H12NO)", "ωB97M-V": 80.0, "PW6B95-D3(BJ)": 71.0, "PBE0-D3(BJ)": 63.4, "r²SCAN-D4": 75.9}, {"member": "Ni(dmap)2 + SiHCl3 → Ni(SiCl3)(dmap) + Hdmap (dmap is 1-dimethylamino-2-propoxide, C5H12NO) (Ni(SiCl3)(dmap) as a triplet)", "note": "Its own record has doubts.", "ωB97M-V": 110.9, "PW6B95-D3(BJ)": 102.6, "PBE0-D3(BJ)": 86.1, "r²SCAN-D4": 116.0}], "agreement": {"margin": 4.0, "all methods": {"on_each_member's_sign": {"agree": 2, "disagree": 0}, "on_each_pair's_order": {"agree": 1, "disagree": 0}}, "PW6B95-D3(BJ) against ωB97M-V": {"on_each_member's_sign": {"agree": 2, "disagree": 0}, "on_each_pair's_order": {"agree": 1, "disagree": 0}, "mean_difference": -8.65, "mean_absolute_difference_as_percent_of_the_mean_size": 9.1, "mean_absolute_difference_in_changes_between_members_as_percent_of_their_mean_size": 2.3}, "PBE0-D3(BJ) against ωB97M-V": {"on_each_member's_sign": {"agree": 2, "disagree": 0}, "on_each_pair's_order": {"agree": 1, "disagree": 0}, "mean_difference": -20.7, "mean_absolute_difference_as_percent_of_the_mean_size": 21.7, "mean_absolute_difference_in_changes_between_members_as_percent_of_their_mean_size": 26.5}, "r²SCAN-D4 against ωB97M-V": {"on_each_member's_sign": {"agree": 2, "disagree": 0}, "on_each_pair's_order": {"agree": 1, "disagree": 0}, "mean_difference": 0.5, "mean_absolute_difference_as_percent_of_the_mean_size": 4.8, "mean_absolute_difference_in_changes_between_members_as_percent_of_their_mean_size": 29.8}}}]}